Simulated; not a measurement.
{"formula": "YGeF7", "space_group": "P2_1", "property": "elastic stiffness", "method": {"name": "r²SCAN, from the stresses under small strains with the atoms relaxed, at 0 K", "program": "dft", "known_error": "In our tests of r²SCAN on semiconductors and insulators without moments, the bulk modulus was typically 6% from the measured one (167 crystals), and the shear modulus 4%, mostly too high (57)."}, "notes": ["The remaining notes are on the crystal's structure and ground state.", "The gap of a halide in r²SCAN is typically 25 to 35% too narrow, by our tests."], "caution": "Some of these results are doubtful; see the notes after them.", "structure": {"cell": {"a": 5.806, "b": 5.371, "c": 7.852, "beta": 101.95}, "sites": [["Y", "2a", 0.1629, 0, 0.1879], ["Ge", "2a", 0.3075, 0.0146, 0.7216], ["F", "2a", 0.076, 0.6618, 0.0301], ["F", "2a", 0.0644, 0.8047, 0.7106], ["F", "2a", 0.1122, 0.2795, 0.7065], ["F", "2a", 0.262, 0.0053, 0.4893], ["F", "2a", 0.3616, 0.0275, 0.9551], ["F", "2a", 0.4806, 0.2643, 0.2628], ["F", "2a", 0.4574, 0.7319, 0.2781]], "relaxed_in": "r²SCAN", "starting_structure": "a guess, made by putting other elements into another crystal's structure, and relaxing or resizing it with learned potentials"}, "values": {"bulk_modulus_GPa": null, "shear_modulus_GPa": null, "young_modulus_GPa": null, "poisson_ratio": null, "elastically_stable": null, "elastic_constants_GPa": null, "density_g_per_cm3": 4.08}, "ground_state": {"method": "r²SCAN", "program": "dft", "energy_above_hull_meV_per_atom": 11, "magnetic_order": "none"}, "notes_on_the_results": {"notes": ["A strain of about 1% moves atoms by up to 0.28 Å, too far for the stresses to be taken as linear in it, so there are no reliable elastic constants. The crystal is very soft along that motion, or unstable. Atoms of the site F2, counting that element's sites in the structure's order, move furthest, one of them roughly along [110], under the strain ε₅ = −1.5%, ε₆ = +1.5% (x along a and y in the plane of a and b).", "A linear fit to the stresses all the same gives, in GPa, C₁₁ = 90.7, C₁₂ = 45.5, C₁₃ = 40.8, C₂₂ = 74.3, C₂₃ = 22.8, C₃₃ = 160, C₄₄ = 38.1, C₅₅ = 25.8, C₆₆ = 79.9, C₁₅ = 16.1, C₂₅ = 21.2, C₃₅ = −2.3, C₄₆ = 4.6 (atoms relaxed under strains of about 1%, x along a and y in the plane of a and b). Hill's mean of those gives a bulk modulus of 53.3 GPa and a shear modulus of 36.0 GPa. These numbers may be far off, and don't count as results.", "The remaining notes are on the crystal's structure and ground state.", "The crystal lies 11 meV per atom above another structure of this formula, one built by analogy with a form of YPtF₇, in space group P2_1/c."]}, "run_times": {"this_property": ["r²SCAN relaxation in a fixed cell for the elastic constants, 8 runs (18 atoms, 72 k-points): from 19 s (6 steps) to 36 s (8 steps) on 16 vCPUs (AMD EPYC), summing to 3.1 min."]}}